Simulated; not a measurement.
{"formula": "AgGaCr4Se8", "space_group": "F-43m", "property": "orbital make-up of the electronic states", "method": {"name": "r²SCAN, with Löwdin's projections of the states", "program": "our DFT code", "known_error": "In our tests on 61 crystals, our DFT code and VASP agreed within 0.05 eV on a centre and 1 point on a share nine times in ten, but another choice of orbitals often changes a share by 10 to 60% of itself, and typically moves a centre by 0.1 eV, or by 0.3 for an early metal's d and 0.7 for a metal's p."}, "notes": ["Our DFT code projects the states on free atoms' orbitals, made orthogonal by Löwdin's method, and our own script averages over energy, so counts and shares are approximate.", "A shell's centre is the mean energy of the middle 80% of its filled states, over all its element's atoms, and its marks are the means around their 10% and 90% points. Its count includes its share of the bonds, so a formally empty shell has one too.", "Energies are from the valence-band top, and states are counted down to −12 eV, or −17 for Ga 4s, Ga 4p, Cr 3d and Se 4p. A shell may have gaps between its marks, so its centre is a mean and needn't be a level. Weight in a distant band can pull a mark far out, and the centre too.", "The shares of the highest filled and the lowest empty state are means over any states that are degenerate with them. Those within 0.3 eV can differ, since a flatter band nearby can outweigh that state.", "The rest of the states lies in shells that aren't named, such as most elements' outer s, or in no orbital, as between the atoms. Most metals' empty p shells aren't projected on, so their neighbours' counts and shares take in part of that weight.", "These states are calculated without spin–orbit coupling, which would split Se 4p.", "The remaining notes are on the crystal's structure and ground state.", "r²SCAN can choose the wrong magnetic order, or give one to a crystal that really has none."], "caution": "Some of these results are doubtful; see the notes after them.", "structure": {"cell": {"a": 10.648}, "sites": [["Ag", "4a", 0, 0, 0], ["Ga", "4c", 0.25, 0.25, 0.25], ["Cr", "16e", 0.6287, 0.6287, 0.6287], ["Se", "16e", 0.3838, 0.3838, 0.3838], ["Se", "16e", 0.8616, 0.8616, 0.8616]], "relaxed_in": "r²SCAN", "starting_structure": "a guess, made by putting other elements into another crystal's structure, and relaxing or resizing it with learned potentials"}, "values": {"filled_shells": {"Ag 4d": {"electrons_per_atom": 9.8, "centre_eV": -3.62, "lower_mark_eV": -4.8, "upper_mark_eV": -1.6}, "Ga 4s": {"electrons_per_atom": 1.1, "centre_eV": -7.47, "lower_mark_eV": -13.5, "upper_mark_eV": -4.2}, "Ga 4p": {"electrons_per_atom": 1.6, "centre_eV": null, "lower_mark_eV": null, "upper_mark_eV": -1.9}, "Cr 3d": {"electrons_per_atom": 4.7, "centre_eV": -2.1, "lower_mark_eV": -4.6, "upper_mark_eV": -0.9}, "Se 4p": {"electrons_per_atom": 4.6, "centre_eV": -2.93, "lower_mark_eV": -5.1, "upper_mark_eV": -0.9}}, "shares_within_0.3_eV_of_the_valence_band_top_percent": {"Se 4p": 68, "Cr 3d": 22, "Ag 4d": 6, "the rest": 4}, "shares_within_0.3_eV_of_the_conduction_band_bottom_percent": {"Ga 4s": 31, "Cr 3d": 30, "Se 4p": 26, "Ga 4p": 1, "Ag 4d": 1, "the rest": 11}, "shares_of_the_highest_filled_state_percent": {"Se 4p": 84, "Ag 4d": 9, "Cr 3d": 4, "the rest": 3}, "shares_of_the_lowest_empty_state_percent": {"Ga 4s": 38, "Cr 3d": 31, "Se 4p": 18, "the rest": 14}, "other_spins_edge_below_the_valence_band_top_eV": 0.01, "other_spins_edge_above_the_conduction_band_bottom_eV": 0.7, "top_and_bottom_have_opposite_spins": false}, "ground_state": {"method": "r²SCAN", "program": "our DFT code", "energy_above_hull_meV_per_atom": 0, "magnetic_order": "ferromagnetic"}, "notes_on_the_results": {"notes": ["Part of Ga 4p lies far down, among the s bands, which pull its lower mark down to −13.2 eV, and can pull its centre too, which comes out at −6.06 eV, so neither is given as a value.", "At the conduction-band bottom the band is so light that few k-points lie near it, so the shares within 0.3 eV of it may be off by 10 points.", "The remaining notes are on the crystal's structure and ground state.", "The gap depends on the magnetic order: on the k-points of the final runs in r²SCAN, an order with opposed spins at +1.1 meV per Cr has a gap about 0.6 eV wider than the given order's.", "Calculated moments can open a gap as narrow as this crystal's in one that is really a metal, as r²SCAN's do in TaSe₂, though a real gap may also be wider."]}, "run_times": {"this_property": ["Our DFT code, r²SCAN single point with density of states (14 atoms, 5×5×5 k-mesh, 9×9×9 k-mesh for the density of states, spin-polarised): 52 s on 16 vCPUs (AMD EPYC)."]}}